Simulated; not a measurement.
{"formula": "Mg2Se3O8", "space_group": "C2/c", "property": "infrared spectrum", "method": {"name": "r²SCAN, from the harmonic vibrations at Γ and the Born charges", "program": "dft", "known_error": "In our tests of r²SCAN on 200 measured infrared and Raman lines of 41 crystals, half of the frequencies were within 1.6% and nine in ten within 7%, soft ones worst, but no intensity was compared with a measurement."}, "notes": ["By symmetry, the optical modes are 19Ag + 20Bg, seen in Raman spectra alone; and 18Au + 18Bu, seen in infrared spectra alone.", "Only a few kinds of bond are examined in naming a mode's motion, so it may also stretch others.", "The lines are at their harmonic, transverse frequencies. Stability away from Γ wasn't calculated. Intensities are areas, averaged over directions and for a mole of the formula as it's written. A relative one has the largest as 100, and is null where symmetry forbids the line. Brackets give the direction of the field that is absorbed. Only the main shares of the kinetic energy are given.", "The remaining notes are on the crystal's structure and ground state.", "The gap in r²SCAN is typically 20 to 30% too narrow, by our tests."], "caution": "Some of these results are doubtful; see the notes after them.", "structure": {"cell": {"a": 12.593, "b": 5.251, "c": 11.558, "beta": 100.65}, "sites": [["Mg", "8f", 0.2355, 0.1637, 0.3567], ["Se", "4e", 0, 0.8831, 0.25], ["Se", "8f", 0.1463, 0.1405, 0.0682], ["O", "8f", 0.0773, 0.0771, 0.344], ["O", "8f", 0.1129, 0.1378, 0.637], ["O", "8f", 0.2035, 0.3171, 0.1875], ["O", "8f", 0.2421, 0.4929, 0.4664]], "relaxed_in": "r²SCAN", "starting_structure": "a guess, made by putting other elements into another crystal's structure, and relaxing or resizing it with learned potentials"}, "values": {"infrared_active_lines": 36, "strongest_line_cm-1": 28, "its_intensity_km_per_mol": 1056, "total_intensity_km_per_mol": 7970, "highest_polar_longitudinal_frequency_cm-1": 878, "lines": [{"frequency_cm-1": 28, "symmetry": "Bu (⊥ b)", "relative_intensity": 100, "raman_active": false, "kinetic_energy": "Se 69%, O 27%"}, {"frequency_cm-1": 61, "symmetry": "Bg", "relative_intensity": null, "raman_active": true, "kinetic_energy": "Se 56%, O 29%, Mg 16%"}, {"frequency_cm-1": 72, "symmetry": "Ag", "relative_intensity": null, "raman_active": true, "kinetic_energy": "Se 64%, O 29%", "motion": "shifts SeO₂ groups"}, {"frequency_cm-1": 78, "symmetry": "Bg", "relative_intensity": null, "raman_active": true, "kinetic_energy": "Se 78%, O 21%"}, {"frequency_cm-1": 87, "symmetry": "Bu (⊥ b)", "relative_intensity": 14, "raman_active": false, "kinetic_energy": "Se 49%, O 40%", "motion": "shifts SeO₃ groups"}, {"frequency_cm-1": 101, "symmetry": "Au (∥ b)", "relative_intensity": 0, "raman_active": false, "kinetic_energy": "Se 64%, O 35%", "motion": "shifts SeO₃ groups"}, {"frequency_cm-1": 131, "symmetry": "Bg", "relative_intensity": null, "raman_active": true, "kinetic_energy": "Se 69%, O 28%", "motion": "shifts SeO₃ groups"}, {"frequency_cm-1": 136, "symmetry": "Ag", "relative_intensity": null, "raman_active": true, "kinetic_energy": "Se 59%, O 33%", "motion": "shifts SeO₃ groups"}, {"frequency_cm-1": 138, "symmetry": "Bu (⊥ b)", "relative_intensity": 5, "raman_active": false, "kinetic_energy": "Se 49%, O 48%"}, {"frequency_cm-1": 139, "symmetry": "Au (∥ b)", "relative_intensity": 0, "raman_active": false, "kinetic_energy": "Se 58%, O 36%", "motion": "shifts SeO₃ groups"}, {"frequency_cm-1": 140, "symmetry": "Bg", "relative_intensity": null, "raman_active": true, "kinetic_energy": "Se 52%, O 42%", "motion": "shifts SeO₃ groups"}, {"frequency_cm-1": 154, "symmetry": "Bg", "relative_intensity": null, "raman_active": true, "kinetic_energy": "O 67%, Se 25%", "motion": "turns SeO₂ groups"}, {"frequency_cm-1": 158, "symmetry": "Ag", "relative_intensity": null, "raman_active": true, "kinetic_energy": "Se 55%, O 36%", "motion": "shifts SeO₃ groups"}, {"frequency_cm-1": 164, "symmetry": "Au (∥ b)", "relative_intensity": 0, "raman_active": false, "kinetic_energy": "Se 58%, O 39%", "motion": "shifts SeO₃ groups"}, {"frequency_cm-1": 165, "symmetry": "Bg", "relative_intensity": null, "raman_active": true, "kinetic_energy": "Se 59%, O 37%", "motion": "shifts SeO₃ groups"}, {"frequency_cm-1": 168, "symmetry": "Ag", "relative_intensity": null, "raman_active": true, "kinetic_energy": "Se 68%, O 29%", "motion": "shifts SeO₃ groups"}, {"frequency_cm-1": 170, "symmetry": "Bu (⊥ b)", "relative_intensity": 5, "raman_active": false, "kinetic_energy": "O 57%, Se 28%"}, {"frequency_cm-1": 183, "symmetry": "Au (∥ b)", "relative_intensity": 0, "raman_active": false, "kinetic_energy": "O 55%, Se 28%, Mg 18%"}, {"frequency_cm-1": 187, "symmetry": "Bu (⊥ b)", "relative_intensity": 3, "raman_active": false, "kinetic_energy": "O 63%, Se 28%", "motion": "turns SeO₃ groups"}, {"frequency_cm-1": 196, "symmetry": "Ag", "relative_intensity": null, "raman_active": true, "kinetic_energy": "O 55%, Se 23%, Mg 23%"}, {"frequency_cm-1": 205, "symmetry": "Bu (⊥ b)", "relative_intensity": 27, "raman_active": false, "kinetic_energy": "O 82%", "motion": "turns SeO₃ groups"}, {"frequency_cm-1": 218, "symmetry": "Bg", "relative_intensity": null, "raman_active": true, "kinetic_energy": "O 45%, Mg 38%, Se 16%"}, {"frequency_cm-1": 228, "symmetry": "Au (∥ b)", "relative_intensity": 2, "raman_active": false, "kinetic_energy": "O 72%, Mg 19%", "motion": "turns SeO₃ groups"}, {"frequency_cm-1": 235, "symmetry": "Ag", "relative_intensity": null, "raman_active": true, "kinetic_energy": "O 73%, Mg 17%", "motion": "turns SeO₃ groups"}, {"frequency_cm-1": 248, "symmetry": "Bg", "relative_intensity": null, "raman_active": true, "kinetic_energy": "O 75%, Mg 21%", "motion": "turns SeO₃ groups"}, {"frequency_cm-1": 248, "symmetry": "Au (∥ b)", "relative_intensity": 2, "raman_active": false, "kinetic_energy": "O 57%, Mg 35%"}, {"frequency_cm-1": 266, "symmetry": "Bu (⊥ b)", "relative_intensity": 41, "raman_active": false, "kinetic_energy": "O 52%, Mg 36%"}, {"frequency_cm-1": 282, "symmetry": "Ag", "relative_intensity": null, "raman_active": true, "kinetic_energy": "O 45%, Mg 42%"}, {"frequency_cm-1": 288, "symmetry": "Au (∥ b)", "relative_intensity": 0, "raman_active": false, "kinetic_energy": "Mg 53%, O 42%"}, {"frequency_cm-1": 292, "symmetry": "Ag", "relative_intensity": null, "raman_active": true, "kinetic_energy": "Mg 53%, O 44%"}, {"frequency_cm-1": 303, "symmetry": "Bg", "relative_intensity": null, "raman_active": true, "kinetic_energy": "O 88%", "motion": "turns SeO₃ groups"}, {"frequency_cm-1": 318, "symmetry": "Bu (⊥ b)", "relative_intensity": 19, "raman_active": false, "kinetic_energy": "O 61%, Mg 31%", "motion": "stretches Mg–O"}, {"frequency_cm-1": 319, "symmetry": "Bg", "relative_intensity": null, "raman_active": true, "kinetic_energy": "O 61%, Mg 35%", "motion": "stretches Mg–O"}, {"frequency_cm-1": 319, "symmetry": "Au (∥ b)", "relative_intensity": 4, "raman_active": false, "kinetic_energy": "Mg 47%, O 43%", "motion": "stretches Mg–O"}, {"frequency_cm-1": 322, "symmetry": "Au (∥ b)", "relative_intensity": 29, "raman_active": false, "kinetic_energy": "O 48%, Mg 48%", "motion": "stretches Mg–O"}, {"frequency_cm-1": 326, "symmetry": "Ag", "relative_intensity": null, "raman_active": true, "kinetic_energy": "Mg 54%, O 44%", "motion": "stretches Mg–O"}, {"frequency_cm-1": 335, "symmetry": "Bu (⊥ b)", "relative_intensity": 11, "raman_active": false, "kinetic_energy": "Mg 66%, O 23%", "motion": "stretches Mg–O"}, {"frequency_cm-1": 335, "symmetry": "Bg", "relative_intensity": null, "raman_active": true, "kinetic_energy": "Mg 72%, O 23%", "motion": "stretches Mg–O"}, {"frequency_cm-1": 348, "symmetry": "Ag", "relative_intensity": null, "raman_active": true, "kinetic_energy": "O 50%, Mg 43%", "motion": "stretches Mg–O"}, {"frequency_cm-1": 360, "symmetry": "Bu (⊥ b)", "relative_intensity": 6, "raman_active": false, "kinetic_energy": "Mg 76%", "motion": "stretches Mg–O"}, {"frequency_cm-1": 365, "symmetry": "Ag", "relative_intensity": null, "raman_active": true, "kinetic_energy": "O 83%"}, {"frequency_cm-1": 376, "symmetry": "Bg", "relative_intensity": null, "raman_active": true, "kinetic_energy": "Mg 65%, O 20%", "motion": "stretches Mg–O"}, {"frequency_cm-1": 377, "symmetry": "Au (∥ b)", "relative_intensity": 13, "raman_active": false, "kinetic_energy": "O 79%, Mg 16%"}, {"frequency_cm-1": 403, "symmetry": "Bu (⊥ b)", "relative_intensity": 45, "raman_active": false, "kinetic_energy": "O 84%", "motion": "bends SeO₃ groups"}, {"frequency_cm-1": 406, "symmetry": "Ag", "relative_intensity": null, "raman_active": true, "kinetic_energy": "O 80%", "motion": "bends SeO₃ groups"}, {"frequency_cm-1": 413, "symmetry": "Bg", "relative_intensity": null, "raman_active": true, "kinetic_energy": "O 62%, Se 21%, Mg 18%", "motion": "stretches Mg–O"}, {"frequency_cm-1": 422, "symmetry": "Au (∥ b)", "relative_intensity": 8, "raman_active": false, "kinetic_energy": "O 70%, Mg 17%", "motion": "stretches Mg–O"}, {"frequency_cm-1": 423, "symmetry": "Bu (⊥ b)", "relative_intensity": 29, "raman_active": false, "kinetic_energy": "O 80%", "motion": "stretches Mg–O"}, {"frequency_cm-1": 438, "symmetry": "Ag", "relative_intensity": null, "raman_active": true, "kinetic_energy": "O 72%, Se 15%"}, {"frequency_cm-1": 439, "symmetry": "Bg", "relative_intensity": null, "raman_active": true, "kinetic_energy": "O 83%"}, {"frequency_cm-1": 440, "symmetry": "Au (∥ b)", "relative_intensity": 5, "raman_active": false, "kinetic_energy": "O 76%, Mg 16%", "motion": "stretches Mg–O"}, {"frequency_cm-1": 490, "symmetry": "Ag", "relative_intensity": null, "raman_active": true, "kinetic_energy": "O 91%", "motion": "bends SeO₃ groups"}, {"frequency_cm-1": 495, "symmetry": "Au (∥ b)", "relative_intensity": 13, "raman_active": false, "kinetic_energy": "O 89%", "motion": "bends SeO₃ groups"}, {"frequency_cm-1": 497, "symmetry": "Bu (⊥ b)", "relative_intensity": 26, "raman_active": false, "kinetic_energy": "O 85%", "motion": "bends SeO₃ groups"}, {"frequency_cm-1": 512, "symmetry": "Bg", "relative_intensity": null, "raman_active": true, "kinetic_energy": "O 91%", "motion": "bends SeO₃ groups"}, {"frequency_cm-1": 524, "symmetry": "Au (∥ b)", "relative_intensity": 27, "raman_active": false, "kinetic_energy": "O 82%, Se 16%", "motion": "bends SeO₃ groups"}, {"frequency_cm-1": 524, "symmetry": "Bu (⊥ b)", "relative_intensity": 25, "raman_active": false, "kinetic_energy": "O 89%", "motion": "bends SeO₃ groups"}, {"frequency_cm-1": 540, "symmetry": "Ag", "relative_intensity": null, "raman_active": true, "kinetic_energy": "O 90%", "motion": "bends SeO₃ groups"}, {"frequency_cm-1": 546, "symmetry": "Bg", "relative_intensity": null, "raman_active": true, "kinetic_energy": "O 95%", "motion": "bends SeO₃ groups"}, {"frequency_cm-1": 596, "symmetry": "Bu (⊥ b)", "relative_intensity": 97, "raman_active": false, "kinetic_energy": "O 83%, Se 16%", "motion": "stretches Se–O antisymmetrically"}, {"frequency_cm-1": 628, "symmetry": "Bg", "relative_intensity": null, "raman_active": true, "kinetic_energy": "O 80%, Se 18%", "motion": "stretches Se–O antisymmetrically"}, {"frequency_cm-1": 649, "symmetry": "Au (∥ b)", "relative_intensity": 28, "raman_active": false, "kinetic_energy": "O 87%", "motion": "stretches Se–O antisymmetrically"}, {"frequency_cm-1": 664, "symmetry": "Ag", "relative_intensity": null, "raman_active": true, "kinetic_energy": "O 87%", "motion": "stretches Se–O antisymmetrically"}, {"frequency_cm-1": 717, "symmetry": "Bu (⊥ b)", "relative_intensity": 41, "raman_active": false, "kinetic_energy": "O 81%, Se 18%", "motion": "stretches Se–O antisymmetrically"}, {"frequency_cm-1": 732, "symmetry": "Bg", "relative_intensity": null, "raman_active": true, "kinetic_energy": "O 83%, Se 16%", "motion": "stretches Se–O antisymmetrically"}, {"frequency_cm-1": 735, "symmetry": "Ag", "relative_intensity": null, "raman_active": true, "kinetic_energy": "O 83%, Se 16%", "motion": "stretches Se–O antisymmetrically"}, {"frequency_cm-1": 749, "symmetry": "Au (∥ b)", "relative_intensity": 23, "raman_active": false, "kinetic_energy": "O 83%, Se 16%", "motion": "stretches Se–O antisymmetrically"}, {"frequency_cm-1": 778, "symmetry": "Bg", "relative_intensity": null, "raman_active": true, "kinetic_energy": "O 89%", "motion": "stretches Se–O"}, {"frequency_cm-1": 784, "symmetry": "Bu (⊥ b)", "relative_intensity": 60, "raman_active": false, "kinetic_energy": "O 89%", "motion": "stretches Se–O"}, {"frequency_cm-1": 789, "symmetry": "Ag", "relative_intensity": null, "raman_active": true, "kinetic_energy": "O 89%", "motion": "stretches Se–O"}, {"frequency_cm-1": 802, "symmetry": "Au (∥ b)", "relative_intensity": 1, "raman_active": false, "kinetic_energy": "O 88%", "motion": "stretches Se–O symmetrically"}, {"frequency_cm-1": 824, "symmetry": "Bu (⊥ b)", "relative_intensity": 34, "raman_active": false, "kinetic_energy": "O 83%, Se 17%", "motion": "stretches Se–O antisymmetrically"}, {"frequency_cm-1": 856, "symmetry": "Bg", "relative_intensity": null, "raman_active": true, "kinetic_energy": "O 82%, Se 17%", "motion": "stretches Se–O antisymmetrically"}, {"frequency_cm-1": 865, "symmetry": "Ag", "relative_intensity": null, "raman_active": true, "kinetic_energy": "O 88%", "motion": "stretches Se–O symmetrically"}, {"frequency_cm-1": 867, "symmetry": "Au (∥ b)", "relative_intensity": 11, "raman_active": false, "kinetic_energy": "O 88%", "motion": "stretches Se–O symmetrically"}]}, "ground_state": {"method": "r²SCAN", "program": "dft", "energy_above_hull_meV_per_atom": 21, "magnetic_order": "none"}, "notes_on_the_results": {"notes": ["The second strongest line, at 596 cm⁻¹, is 97% as strong as the strongest, so a small error could make them change places.", "The Born charges, as means over directions and each element's atoms, are 2.21 for Mg, 3.03 for Se and −1.69 for O. A line's dipole needn't follow from the mean Born charges, since their principal values run from 1.77 to 2.59 for Mg, from 1.05 to 5.96 for Se and from −3.72 to −0.70 for O.", "The polar mode at 28 cm⁻¹ is so soft that a small error in the forces would move it far.", "The remaining notes are on the crystal's structure and ground state.", "Learned potentials relaxed some other structures of this formula and put them higher, and DFT didn't calculate them, so one may still be lower."]}, "run_times": {"this_property": ["r²SCAN DFPT Γ-point phonons, permittivity and Born charges with their ground state (26 atoms, 24 k-points, further k-points of its own for the field's response): 37 s on 16 vCPUs (AMD EPYC)."]}}